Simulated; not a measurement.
{"series": "Adsorption of the hydrides of Ge, As, Se and Br on hydroxylated bixbyite Y₂O₃(111), with 3.1 bridging OH per nm²", "what_changes": "the element", "about": "These values are gathered from the members' own records, and the series may have further members that aren't given here. A pair of members is compared in the methods that have both. The methods disagree on it if two put it in opposite orders, each by more than any stated margin, and it's otherwise too close to tell if one is within that margin. Signs are counted likewise. A percentage is null where the mean size is within the margin. Agreement between methods doesn't show that they're right.", "quantities": [{"quantity": "adsorption energy, in eV", "methods_and_checks": ["Plane-wave PAW DFT, with one adsorbate in a periodic slab's cell. A learned potential proposed the poses, r²SCAN+rVV10 relaxed the best, and the other functionals took its lowest structure, which they relaxed again on metals and left as it was elsewhere, so another form may be lower in them. Each value is for the lowest structure found in which the adsorbate stays whole, counted from the clean slab and the free adsorbate, and is negative for binding. A member that reacted in every start, or in effect in its lowest structure, is missing. Reactions weren't searched for and no barrier was calculated, so a member with no remark on a lower product may be only metastable too. Members can also differ in their cell, as each one's coverage shows, and unlike surfaces in their slab's thickness and in how fully they're ended."], "members": [{"member": "GeH4", "note": "0.5 per nm²; H partly bonded to the surface's Y at 2.73 Å; its class is unchecked against measurements", "r²SCAN+rVV10": -0.41, "rev-vdW-DF2": -0.33, "RPBE-D3": -0.38, "HSE06-D3": -0.51, "ωB97M-V": -0.43}, {"member": "AsH3", "note": "0.5 per nm²; As bonded to the surface's Y at 3.35 Å; its class is unchecked against measurements", "r²SCAN+rVV10": -0.46, "rev-vdW-DF2": -0.37, "RPBE-D3": -0.41, "HSE06-D3": -0.58, "ωB97M-V": -0.47}, {"member": "HBr", "note": "0.5 per nm²; Br bonded to the surface's Y at 3.33 Å; the search also met a lower product of a reaction, at -3.07 eV in r²SCAN+rVV10; its class is unchecked against measurements", "r²SCAN+rVV10": -0.42, "rev-vdW-DF2": -0.33, "RPBE-D3": -0.29, "HSE06-D3": -0.46, "ωB97M-V": -0.41}], "agreement": {"margin": 0.05, "all methods": {"on_each_member's_sign": {"agree": 3, "disagree": 0}, "on_each_pair's_order": {"agree": 0, "disagree": 0, "too_close_to_tell": 3}}, "rev-vdW-DF2 against r²SCAN+rVV10": {"on_each_member's_sign": {"agree": 3, "disagree": 0}, "on_each_pair's_order": {"agree": 0, "disagree": 0, "too_close_to_tell": 3}, "mean_difference": 0.0867, "mean_absolute_difference_as_percent_of_the_mean_size": 20.2, "mean_absolute_difference_in_changes_between_members_as_percent_of_their_mean_size": null}, "RPBE-D3 against r²SCAN+rVV10": {"on_each_member's_sign": {"agree": 3, "disagree": 0}, "on_each_pair's_order": {"agree": 0, "disagree": 0, "too_close_to_tell": 3}, "mean_difference": 0.07, "mean_absolute_difference_as_percent_of_the_mean_size": 16.3, "mean_absolute_difference_in_changes_between_members_as_percent_of_their_mean_size": null}, "HSE06-D3 against r²SCAN+rVV10": {"on_each_member's_sign": {"agree": 3, "disagree": 0}, "on_each_pair's_order": {"agree": 0, "disagree": 0, "too_close_to_tell": 3}, "mean_difference": -0.0867, "mean_absolute_difference_as_percent_of_the_mean_size": 20.2, "mean_absolute_difference_in_changes_between_members_as_percent_of_their_mean_size": null}, "ωB97M-V against r²SCAN+rVV10": {"on_each_member's_sign": {"agree": 3, "disagree": 0}, "on_each_pair's_order": {"agree": 0, "disagree": 0, "too_close_to_tell": 3}, "mean_difference": -0.00667, "mean_absolute_difference_as_percent_of_the_mean_size": 3.1, "mean_absolute_difference_in_changes_between_members_as_percent_of_their_mean_size": null}}}]}